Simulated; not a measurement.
{"formula": "ZrNiC", "space_group": "P-62m", "property": "Bader charges", "method": {"name": "r²SCAN, with Bader's analysis of the density", "program": "our DFT code", "known_error": "In our tests on over 100 crystals, our DFT code's and VASP's mean charges of an element differed by 0.01 e in the median, and by about 0.3 e at most, in perchlorates, where our DFT code's match a calculation with all the electrons."}, "notes": ["Sites are numbered by element in the order of the structure's list, and are given only where an element's atoms differ by 0.05 e or more.", "A Bader charge is not an oxidation state: in a salt it's usually smaller, and in an alloy it also counts how the atoms share the space.", "Our own script averages the atoms' charges, and gives any maximum of the density on a bond between two like atoms of a non-metal or metalloid to those atoms.", "Electrons between the atoms, as in an electride, count as an atom's unless the density has a maximum there."], "values": {"mean_charges_e": {"Zr": 1.76, "Ni": -0.15, "C": -1.61}, "charges_of_unlike_sites_e": {"C1": -1.39, "C2": -1.73}, "mean_basin_volumes_Å3": {"Zr": 11.6, "Ni": 11.2, "C": 11.5}}, "structure": {"cell": {"a": 5.966, "c": 3.336}, "sites": [["Zr", "3f", 0.4017, 0, 0], ["Ni", "3g", 0.7496, 0, 0.5], ["C", "1a", 0, 0, 0], ["C", "2d", "1/3", "2/3", 0.5]], "relaxed_in": "r²SCAN", "starting_structure": "a guess, made by putting other elements into a known structure and scaling its cell"}, "ground_state": {"method": "r²SCAN", "program": "our DFT code", "energy_above_hull_meV_per_atom": 327, "magnetic_order": "none"}, "run_times": {"this_property": ["Our DFT code, r²SCAN single point with Bader charges (9 atoms, 1,215 k-points): 36 s on 4 vCPUs (AMD EPYC)."]}}